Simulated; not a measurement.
{"reaction": "RhCl(PF3) + GeH4 → RhH(GeH3)Cl(PF3)", "what": "Oxidative addition in the gas: the metal inserts into the Ge–H bond of GeH4.", "about": "One reaction of two uncharged molecules in the gas. The first is a precursor for atomic layer or chemical vapour deposition, a fragment of one or the product of its earlier exchanges, and the other a co-reactant, etchant, by-product or radical that it may meet. Such reactions run where doses overlap, and are only analogues of those on a surface. The reaction was listed by rule, so the same pair may react faster in another way, and its molecules may never have been made. Each is taken as a monomer, though some, such as BH3 and many of Al's, dimerise. Formulas show which atoms are joined, and no multiple bonds.", "method": {"program": "PySCF 2.15.1, in Gaussian basis sets with density fitting. Elements beyond Kr have scalar-relativistic core potentials, and lighter ones no relativity.", "search": "The learned potential OrbMol-v2 searched each molecule's shapes, conformers and spins. It sought the path from random guesses with the bonds half made, and by drawing the free molecules together, and followed each saddle down on both sides. Isomers of one complex are taken to interconvert freely.", "structures": "The lowest few forms of each molecule and the lowest path's saddles were relaxed in ωB97X-D3(BJ), in def2-TZVP with def2-SVP on C and H. So were that path's intermediates, and the reactants' complex and the deepest one where the potential binds them by over 34 kJ/mol, in one whole spin. That functional also gave the harmonic vibrations (by finite differences), the dipoles, the Mayer bond orders and the Hirshfeld charges, whose free atoms are spherical, spin-restricted Hartree–Fock ones.", "energies": "Single points on those structures in def2-TZVPD, with no counterpoise correction. ωB97M-V is the main method, and each molecule has the spin that is lowest in it. Open shells are unrestricted, and so is a singlet saddle, pair's complex or molecule with a partly filled d shell, where ωB97X-D3(BJ) finds that lower. Those states were tested for stability only in that functional, from which the others start. The d⁰ molecules of Cr, Ru and Os were tested too, unless a doubt says otherwise, but are taken as open shells only where all four functionals prefer that by 8 kJ/mol or more, since exact exchange favours it. Other singlet molecules are restricted and untested. r²SCAN has no exact exchange, and usually puts barriers too low. Spin–orbit coupling is left out, but for the levels of free O, OH and halogen atoms, which are from separate first-order PBE0 runs in our DFT code.", "CCSD(T)": "On restricted Hartree–Fock orbitals with a frozen core, in def2-TZVPP, plus MP2's change on going to def2-QZVPP. It isn't extrapolated to a complete basis. Transition metals' outer s and p shells, and the d shells of Ga to Br and In to I, are correlated in these valence bases with no counterpoise correction, which overbinds their saddles and complexes (by up to 26 kJ/mol, or 39%, in a few tests in MP2).", "thermal_terms": "Ideal gases at 1 bar, of rigid rotors with unscaled harmonic vibrations, each in one conformer. The entropy of modes under about 100 cm⁻¹ is damped by Grimme's formula. All the methods share these terms.", "rates": "Transition-state theory from the free reactants over each saddle, with Eckart's tunnelling. That is in series with their meeting, as hard spheres 5 Å across, and with the products' parting, by detailed balance with such a meeting (or for a single product, with its falling apart at kT/h). They're forward rates, in the limit of high pressure, with any complex in a steady state. An error of 10 kJ/mol changes one eightfold at 300 °C. The shared entropies' error can be tenfold too, and isn't in the spread."}, "known_errors": ["Against measurements on small molecules, ωB97M-V missed three of our five marks. Its reaction enthalpies are off by 7 kJ/mol on average (8%) in 27 cases with no transition metal, which passed, and by 20 (24%) in 14 with one, which missed. Its 16 rates of abstraction are off threefold on average, which passed. Its 12 other rates are off twentyfold, and their changes between like cases by 106%, which missed. The worst are its only two of transition metals: Ti(NMe2)4 with NH3 is ten million times too slow, for no known reason, and Fe(CO)4 with H2, which changes spin, 20,000 times too fast. Its 20 activation energies are off by 7 kJ/mol (42%), which missed. In that order CCSD(T), which lacks that Ti case, is off by 6%, 16%, elevenfold, eightfold and 21%. Four more cases have no calculated rate. Nearly all the rates are of silanes and germanes, and none is of Mo, W, Ru, Rh or Ir, nor of an exchange between centres, a silylation, an addition to an oxo or a transfer of O.", "In 47 random cases with a rate, most of them small, a separate search from other random starts gave one over ten times higher in 1 (2%), by 300,000 times, and over ten times lower in 2.", "DFT refines only the potential's lowest saddle for a stage, unless that fails. "], "molecules": {"RhCl(PF3)": {"spin": "triplet", "other_spins_over_it_kJ_mol": {"singlet, as one determinant that mixes spins (⟨S²⟩ is 0.83 in ωB97M-V), so the pure spin's gap can be twice this": {"ωB97M-V": 23.7, "PW6B95-D3(BJ)": 21.1, "PBE0-D3(BJ)": 24.2, "r²SCAN-D4": 28.0}}, "charges_e": ["Rh +0.35"], "dipole_D": 4.16, "symmetry_number": 3}, "GeH4": {"spin": "singlet", "reacting_bonds": ["Ge–H 1.53 Å, order 0.96"], "charges_e": ["Ge +0.24"], "dipole_D": 0.0, "symmetry_number": 12}, "RhH(GeH3)Cl(PF3)": {"spin": "singlet", "reacting_bonds": ["Rh–Ge 2.37 Å, order 0.93", "Rh–H 1.50 Å, order 0.92"], "charges_e": ["Rh +0.20"], "dipole_D": 2.93, "symmetry_number": 1}}, "the_parted_bond_in_the_product": "Ge–H 2.65 Å, order 0.04", "reaction_enthalpy_at_298_K_kJ_mol": {"ωB97M-V": -159.3, "PW6B95-D3(BJ)": -168.8, "PBE0-D3(BJ)": -175.4, "r²SCAN-D4": -206.5, "CCSD(T)": -198.6, "range": "47.2 kJ/mol, 26% of their mean size", "signs": "agree"}, "of_which_zero_point_kJ_mol": 7.9, "reaction_entropy_at_298_K_J_mol_K": -147.3, "ωB97M-V_reaction_free_energy_at_1_bar_kJ_mol": {"100 °C": -103.9, "200 °C": -88.8, "300 °C": -73.9, "400 °C": -59.1}, "paths": [{"whole_spin": "singlet", "tries": 64, "path": "The lowest found. A lower one may exist.", "stages": [{"no_barrier": "On the potential the free reactants can fall together into the product with no barrier. ωB97X-D3(BJ) single points at 25 places on that approach, from +23 to -184 kJ/mol over those molecules in their lowest spins, show none over 4 kJ/mol, though one between two of them wouldn't show, and that functional and basis tend to bind more than ωB97M-V does."}]}, {"whole_spin": "triplet", "tries": 192, "path": "The lowest found. A lower one may exist.", "stages": [{"no_barrier": "On the potential the free reactants can fall together into an intermediate with both the old and the new bonds with no barrier. ωB97X-D3(BJ) single points at 23 places on that approach, from +12 to -68 kJ/mol over those molecules in their lowest spins, show none over 4 kJ/mol, though one between two of them wouldn't show, and that functional and basis tend to bind more than ωB97M-V does."}, {"saddle_between": "an intermediate with both the old and the new bonds and the product, by descents in DFT", "imaginary_mode_cm-1": "386i", "enthalpy_over_the_free_reactants_at_298_K_kJ_mol": {"ωB97M-V": 62.2, "PW6B95-D3(BJ)": 46.6, "PBE0-D3(BJ)": 35.9, "r²SCAN-D4": -5.0, "CCSD(T)": 37.2, "range": "67.2 kJ/mol, 180% of their mean size", "signs": "differ"}, "of_which_zero_point_kJ_mol": -2.4, "entropy_at_298_K_J_mol_K": -128.1, "parting": ["Ge–H 3.49 Å, order 0.00"], "forming": ["Rh–Ge 2.38 Å, order 0.90", "Rh–H 1.66 Å, order 0.86"], "charge_on_the_first_reactants_atoms_e": 0.02, "spin_on_them": 1.68, "structure_Å": "Rh 0.00 0.00 0.00; Cl 1.62 -0.96 1.23; F -2.90 -0.72 1.01; P -1.96 0.50 0.82; F -2.15 1.16 2.21; F -2.90 1.42 -0.01; Ge 0.74 2.19 0.57; H -0.24 3.18 -0.08; H 0.06 -0.46 -1.60; H 2.14 2.29 -0.06; H 0.77 2.39 2.09"}], "lowest_complexes_found": [{"what": "an intermediate with both the old and the new bonds", "enthalpy_over_the_free_reactants_at_298_K_kJ_mol": {"ωB97M-V": -53.7, "PW6B95-D3(BJ)": -57.1, "PBE0-D3(BJ)": -61.8, "r²SCAN-D4": -76.4, "range": "22.7 kJ/mol, 36% of their mean size", "signs": "agree"}, "entropy_at_298_K_J_mol_K": -133.9, "parting": ["Ge–H 1.62 Å, order 0.69"], "forming": ["Rh–Ge 2.47 Å, order 0.54", "Rh–H 1.92 Å, order 0.30"], "other_bonds_between_the_two": ["Rh–H 1.93 Å, order 0.29"], "charge_on_the_first_reactants_atoms_e": -0.16, "spin_on_them": 1.77}]}], "rates": {"whole_spin": "singlet", "no_saddle": "The methods enter only by the reaction's free energy, so their agreement says nothing of the rate's error.", "°C": [100, 200, 300, 400], "log10_rate_constant_cm3_per_molecule_and_s": {"hard spheres": [-9.5, -9.5, -9.4, -9.4]}, "ωB97M-V_log10_chance_per_collision": [0.0, 0.0, 0.0, 0.0], "ωB97M-V_limited_at_300_°C_by": "the reactants' meeting, so this is only a ceiling, and the need to line up can make the real rate far lower"}, "doubts": ["A single product has to lose its energy in collisions, so at a reactor's low pressure the rate can be far lower, or the product may fall apart in another way.", "Some of these results are doubtful; see the notes after them."], "notes_on_the_results": {"doubts": ["DFT didn't confirm the potential's lowest saddle for a stage of the triplet path, so the one given is from its next, which was up to 39 kJ/mol higher.", "The rate is the singlet path's, which the reactants in their lowest spins can reach only by a change of spin. That crossing wasn't calculated, and can make it far slower.", "The triplet path, which the reactants enter with no crossing, gives a log10 rate constant of -18.6 at 300 °C in ωB97M-V, which is what would remain if they never crossed on the way in."]}, "run_times": ["search over shapes, conformers and spins, with the learned potential OrbMol-v2, 3 runs (5 to 11 atoms): 10 to 34 s each on 4 vCPUs (AMD EPYC, Intel Xeon).", "ωB97X-D3(BJ) relaxations and vibrations, and single points in four functionals, in PySCF (6 atoms): 1,642 s on 16 vCPUs (AMD EPYC).", "ωB97X-D3(BJ) relaxations and vibrations, and single points in four functionals, in PySCF (5 atoms): 24 s on 4 vCPUs (AMD EPYC).", "ωB97X-D3(BJ) relaxations and vibrations, and single points in four functionals, in PySCF (11 atoms): 2,467 s on 8 vCPUs (AMD EPYC).", "search for a reaction's path, with the learned potential OrbMol-v2, 3 runs (11 atoms): 152 to 475 s each on 16 vCPUs (AMD EPYC, Intel Xeon).", "ωB97X-D3(BJ) single points along a path, in PySCF, 2 runs (11 atoms): 1,916 to 4,068 s each on 8 vCPUs (AMD EPYC, Intel Xeon).", "ωB97X-D3(BJ) saddle search and vibrations, and single points in four functionals, in PySCF (11 atoms): 9,348 s on 8 vCPUs (AMD EPYC).", "ωB97X-D3(BJ) relaxation of a complex, its vibrations, and single points in four functionals, in PySCF (11 atoms): 1,579 s on 8 vCPUs (AMD EPYC).", "CCSD(T) in a triple-zeta basis, and MP2 in that and a quadruple-zeta one, in PySCF, 2 runs (11 atoms): 4,398 to 14,739 s each on 32 vCPUs (AMD EPYC, Intel Xeon).", "CCSD(T) in a triple-zeta basis, and MP2 in that and a quadruple-zeta one, in PySCF (6 atoms): 2,657 s on 16 vCPUs (AMD EPYC).", "CCSD(T) in a triple-zeta basis, and MP2 in that and a quadruple-zeta one, in PySCF (5 atoms): 44 s on 4 vCPUs (AMD EPYC)."]}